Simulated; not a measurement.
{"reaction": "Cu(P(CH3)3)(acac) + CH3 → Cu(CH3C(O)CHC(CH2)O)(P(CH3)3) + CH4", "what": "Abstraction in the gas: CH3 takes H from C.", "abbreviations": {"acac": "acetylacetonate, C5H7O2"}, "about": "One reaction of two uncharged molecules in the gas. The first is a precursor for atomic layer or chemical vapour deposition, a fragment of one or the product of its earlier exchanges, and the other a co-reactant, etchant, by-product or radical that it may meet. Such reactions run where doses overlap, and are only analogues of those on a surface. The reaction was listed by rule, so the same pair may react faster in another way, and its molecules may never have been made. Each is taken as a monomer, though some, such as BH3 and many of Al's, dimerise. Formulas show which atoms are joined, and no multiple bonds.", "method": {"program": "PySCF 2.15.1, in Gaussian basis sets with density fitting. Elements beyond Kr have scalar-relativistic core potentials, and lighter ones no relativity.", "search": "The learned potential OrbMol-v2 searched each molecule's shapes, conformers and spins. It sought the path from random guesses with the bonds half made, and by drawing the free molecules together, and followed each saddle down on both sides. Isomers of one complex are taken to interconvert freely.", "structures": "The lowest few forms of each molecule and the lowest path's saddles were relaxed in ωB97X-D3(BJ), in def2-TZVP with def2-SVP on C and H. So were that path's intermediates, and the reactants' complex and the deepest one where the potential binds them by over 34 kJ/mol, in one whole spin. That functional also gave the harmonic vibrations (by finite differences), the dipoles, the Mayer bond orders and the Hirshfeld charges, whose free atoms are spherical, spin-restricted Hartree–Fock ones.", "energies": "Single points on those structures in def2-TZVPD, with no counterpoise correction. ωB97M-V is the main method, and each molecule has the spin that is lowest in it. Open shells are unrestricted, and so is a singlet saddle, pair's complex or molecule with a partly filled d shell, where ωB97X-D3(BJ) finds that lower. Those states were tested for stability only in that functional, from which the others start. The d⁰ molecules of Cr, Ru and Os were tested too, unless a doubt says otherwise, but are taken as open shells only where all four functionals prefer that by 8 kJ/mol or more, since exact exchange favours it. Other singlet molecules are restricted and untested. r²SCAN has no exact exchange, and usually puts barriers too low. Spin–orbit coupling is left out, but for the levels of free O, OH and halogen atoms, which are from separate first-order PBE0 runs in our DFT code.", "thermal_terms": "Ideal gases at 1 bar, of rigid rotors with unscaled harmonic vibrations, each in one conformer. The entropy of modes under about 100 cm⁻¹ is damped by Grimme's formula. All the methods share these terms.", "rates": "Transition-state theory from the free reactants over each saddle, with Eckart's tunnelling. That is in series with their meeting, as hard spheres 5 Å across, and with the products' parting, by detailed balance with such a meeting (or for a single product, with its falling apart at kT/h). They're forward rates, in the limit of high pressure, with any complex in a steady state. An error of 10 kJ/mol changes one eightfold at 300 °C. The shared entropies' error can be tenfold too, and isn't in the spread."}, "known_errors": ["Against measurements on small molecules, ωB97M-V missed three of our five marks. Its reaction enthalpies are off by 7 kJ/mol on average (8%) in 27 cases with no transition metal, which passed, and by 20 (24%) in 14 with one, which missed. Its 16 rates of abstraction are off threefold on average, which passed. Its 12 other rates are off twentyfold, and their changes between like cases by 106%, which missed. The worst are its only two of transition metals: Ti(NMe2)4 with NH3 is ten million times too slow, for no known reason, and Fe(CO)4 with H2, which changes spin, 20,000 times too fast. Its 20 activation energies are off by 7 kJ/mol (42%), which missed. In that order CCSD(T), which lacks that Ti case, is off by 6%, 16%, elevenfold, eightfold and 21%. Four more cases have no calculated rate. Nearly all the rates are of silanes and germanes, and none is of Mo, W, Ru, Rh or Ir, nor of an exchange between centres, a silylation, an addition to an oxo or a transfer of O.", "In 47 random cases with a rate, most of them small, a separate search from other random starts gave one over ten times higher in 1 (2%), by 300,000 times, and over ten times lower in 2.", "DFT refines only the potential's lowest saddle for a stage, unless that fails. "], "molecules": {"Cu(P(CH3)3)(acac)": {"spin": "singlet", "reacting_bonds": ["C–H 1.10 Å, order 0.96"], "charges_e": ["Cu +0.29", "C -0.12"], "dipole_D": 3.92, "symmetry_number": 1}, "CH3": {"spin": "doublet", "dipole_D": 0.0, "symmetry_number": 6}, "Cu(CH3C(O)CHC(CH2)O)(P(CH3)3)": {"spin": "doublet", "charges_e": ["Cu +0.28"], "dipole_D": 3.6, "symmetry_number": 1}, "CH4": {"spin": "singlet", "reacting_bonds": ["C–H 1.10 Å, order 1.00"], "dipole_D": 0.0, "symmetry_number": 12}}, "reaction_enthalpy_at_298_K_kJ_mol": {"ωB97M-V": -42.5, "PW6B95-D3(BJ)": -51.0, "PBE0-D3(BJ)": -46.4, "r²SCAN-D4": -48.5, "range": "8.5 kJ/mol, 18% of their mean size", "signs": "agree"}, "of_which_zero_point_kJ_mol": 4.6, "reaction_entropy_at_298_K_J_mol_K": -7.0, "ωB97M-V_reaction_free_energy_at_1_bar_kJ_mol": {"100 °C": -40.1, "200 °C": -39.5, "300 °C": -38.9, "400 °C": -38.3}, "paths": [{"whole_spin": "doublet", "tries": 336, "path": "The lowest found. A lower one may exist.", "stages": [{"saddle_between": "the reactants' complex and the products' complex, by descents on the potential, whose saddle is like this one", "imaginary_mode_cm-1": "1672i", "enthalpy_over_the_free_reactants_at_298_K_kJ_mol": {"ωB97M-V": 42.1, "PW6B95-D3(BJ)": 30.6, "PBE0-D3(BJ)": 25.4, "r²SCAN-D4": 23.4, "range": "18.7 kJ/mol, 62% of their mean size", "signs": "agree"}, "of_which_zero_point_kJ_mol": -2.7, "entropy_at_298_K_J_mol_K": -130.8, "parting": ["C–H 1.29 Å, order 0.57"], "forming": ["C–H 1.41 Å, order 0.49"], "charge_on_the_first_reactants_atoms_e": -0.01, "spin_on_them": 0.46, "structure_Å": "Cu 0.00 0.00 0.00; C 4.21 -0.57 -0.37; H 4.52 0.48 -0.30; H 4.92 -1.20 0.18; H 4.24 -0.84 -1.44; C 2.79 -0.71 0.13; O 1.93 0.00 -0.47; C 2.54 -1.58 1.21; H 3.39 -2.13 1.61; C 1.28 -1.83 1.81; C 1.25 -2.74 2.99; H 2.10 -3.42 3.10; H 0.28 -3.24 3.13; H 1.32 -1.95 4.01; O 0.17 -1.30 1.48; C -3.31 0.26 -0.72; H -3.54 0.08 0.33; H -4.10 0.89 -1.17; H -3.27 -0.71 -1.24; P -1.67 1.07 -0.84; C -1.99 2.70 -0.11; H -2.19 2.59 0.97; H -1.10 3.33 -0.22; H -2.85 3.20 -0.58; C -1.56 1.46 -2.62; H -2.44 2.02 -2.97; H -1.48 0.52 -3.19; H -0.65 2.05 -2.80; C 1.41 -1.04 5.07; H 2.09 -0.28 4.67; H 1.81 -1.62 5.91; H 0.38 -0.69 5.20"}], "lowest_complexes_found": [{"what": "the reactants' complex", "enthalpy_over_the_free_reactants_at_298_K_kJ_mol": {"ωB97M-V": -61.4, "PW6B95-D3(BJ)": -64.5, "PBE0-D3(BJ)": -64.6, "r²SCAN-D4": -65.7, "range": "4.3 kJ/mol, 7% of their mean size", "signs": "agree"}, "entropy_at_298_K_J_mol_K": -146.6, "parting": ["C–H 1.10 Å, order 0.96"], "forming": ["C–H 5.05 Å, order 0.00"], "other_bonds_between_the_two": ["Cu–C 1.99 Å, order 0.89"], "charge_on_the_first_reactants_atoms_e": 0.28, "spin_on_them": 0.74}]}], "rates": {"°C": [100, 200, 300, 400], "log10_rate_constant_cm3_per_molecule_and_s": {"ωB97M-V": [-18.3, -17.4, -16.6, -16.1], "PW6B95-D3(BJ)": [-16.8, -16.1, -15.6, -15.2], "PBE0-D3(BJ)": [-16.1, -15.5, -15.1, -14.8], "r²SCAN-D4": [-15.8, -15.3, -14.9, -14.6], "range": [2.5, 2.1, 1.7, 1.5]}, "ωB97M-V_log10_chance_per_collision": [-9.1, -8.2, -7.5, -7.0], "ωB97M-V_limited_at_300_°C_by": "a saddle", "ωB97M-V_tunnelling_factor_at_the_highest_saddle": [8.1, 3.4, 2.2, 1.8]}, "run_times": ["search over shapes, conformers and spins, with the learned potential OrbMol-v2, 2 runs (27 to 28 atoms): 67 to 76 s each on 16 vCPUs (AMD EPYC).", "ωB97X-D3(BJ) relaxations and vibrations, and single points in four functionals, in PySCF, 2 runs (27 to 28 atoms): 3,054 to 4,859 s each on 16 vCPUs (AMD EPYC).", "search over shapes, conformers and spins, with the learned potential OrbMol-v2, 2 runs (4 to 5 atoms): 9 to 13 s each on 4 vCPUs (AMD EPYC, Intel Xeon).", "ωB97X-D3(BJ) relaxations and vibrations, and single points in four functionals, in PySCF, 2 runs (4 to 5 atoms): 15 to 17 s each on 4 vCPUs (AMD EPYC).", "search for a reaction's path, with the learned potential OrbMol-v2, 2 runs (32 atoms): 883 to 1,950 s each on 16 vCPUs (AMD EPYC).", "ωB97X-D3(BJ) saddle search and vibrations, and single points in four functionals, in PySCF (32 atoms): 6,296 s on 16 vCPUs (AMD EPYC).", "ωB97X-D3(BJ) relaxation of a complex, its vibrations, and single points in four functionals, in PySCF (32 atoms): 5,793 s on 16 vCPUs (AMD EPYC)."]}